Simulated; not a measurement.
{"formula": "Mn3Rh5B2", "space_group": "P4/mbm", "property": "magnetic ground state among collinear orders", "method": {"name": "r²SCAN", "program": "dft", "known_error": "On metals of V to Ni other than oxides and halides in our tests, it told rightly whether a magnet has a net moment or is an antiferromagnet in 82 of 96, made strong magnets' net moments 14% too large on average, and gave moments to 13 of 22 that have no magnetic order. Its competing phases and elements may have used any of our builds. Put on one zero, their energies agreed within 0.13 meV per atom in nine of ten, but about one magnetic run in fifty ended in another state."}, "notes": ["The moments are spins alone, and a site's is that within a sphere whose radius is about 0.4 of its atom's shortest bond.", "A label such as Mn1 counts that element's sites, in the structure's order.", "Plain r²SCAN's moments in the antiferromagnetic metals that we tested were about right where the measured ones are large, but 1 to 2 μB too high where those are about 2 μB or less. Plain r²SCAN also gives moments, small or large, to many metals that have no magnetic order."], "caution": "Some of these results are doubtful; see the notes after them.", "values": {"magnetic_order": "antiferromagnetic", "kind_of_order_is_decided_in_this_method": true, "net_moment_μB_per_formula_unit": 0.0, "site_moments_μB": {"Mn1": [3.85, -3.85], "Mn2": [4.11, -4.11]}, "list_of_orders": [{"order": "the ground state's order (spins opposed in all of the Mn1–Mn1 pairs at 2.92 Å, none of the Mn1–Mn2 pairs at 3.43 Å and none of the Mn2–Mn2 pairs at 4.69 Å)", "energy_meV_per_magnetic_atom": -58}, {"order": "spins opposed in all of the Mn1–Mn1 pairs at 2.92 Å, half of the Mn1–Mn2 pairs at 3.43 Å and all of the Mn2–Mn2 pairs at 4.69 Å", "energy_meV_per_magnetic_atom": -47}, {"order": "spins opposed in all of the Mn1–Mn1 pairs at 2.92 Å, half of the Mn1–Mn2 pairs at 3.43 Å and none of the Mn2–Mn2 pairs at 4.69 Å", "energy_meV_per_magnetic_atom": -44}, {"order": "parallel spins", "energy_meV_per_magnetic_atom": 0}]}, "structure": {"cell": {"a": 9.341, "c": 2.896}, "sites": [["Mn", "2a", 0, 0, 0], ["Mn", "4g", 0.1779, 0.6779, 0], ["Rh", "2c", 0, 0.5, 0.5], ["Rh", "8j", 0.0701, 0.2182, 0.5], ["B", "4g", 0.3738, 0.8738, 0]], "relaxed_in": "r²SCAN", "starting_structure": "a guess, made by putting other elements into another crystal's structure, and relaxing or resizing it with learned potentials"}, "ground_state": {"method": "r²SCAN", "program": "dft", "energy_above_hull_meV_per_atom": 0}, "notes_on_the_results": {"notes": ["By their coarse meshes of k-points, the list's energies can be several meV off.", "Spins are opposed in all of the Mn1–Mn1 pairs at 2.90 Å and in all of the Mn2–Mn2 pairs at 2.90 Å. The spins form alternating (001) layers, 2.9 Å apart.", "This is the lowest state found from 16 collinear starts. The list's distances and energies, per Mn, are from rougher runs with fewer k-points, on the structure relaxed from parallel spins. With the two compared states relaxed and with the full k-points, this state lies 63 meV per Mn below parallel spins. The list leaves out further states, from −40 up."]}}